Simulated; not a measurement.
{"material": "Pnnm In₄Te₃(010) on I4/mcm KN₃(001)", "family": "junctions of semiconductors and insulators", "design": {"substrate": "KN3", "film": "In4Te3", "fit": 1}, "method": "One abrupt interface between two stoichiometric slabs in vacuum, at 0 K, with the film strained to the substrate. Indices are on the axes of each space group's standard setting. Each crystal was relaxed beforehand in r²SCAN+rVV10 in VASP. The learned potential PET-MAD ranked its faces and endings, and with D3 chose the arrangement, and but for magnetic metals and some other magnets set the film's thinning and inner displacements and each slab's far face, which DFT holds as they are. r²SCAN+rVV10 in our DFT code (PAW, 480 eV, dipole correction) relaxed up to 6 Å on each side of the interface, and the same atoms of each slab alone, for up to three pairs of endings. The values are those of the pair with the highest work of separation less the cost of its two cuts, which is the potential's less what the bare slabs gain in DFT. Band edges are those of the unstrained bulk crystals in HSE06, plus any spin–orbit shift from r²SCAN in VASP, lined up by the atoms' potentials in each slab's middle, and followed to the interface along any field there.", "check_against_measurements": {"summary": "The valence offsets were compared with published measurements on 103 pairs, whatever face was measured, and the conduction offsets on 40, many of them derived from measured gaps. They were 0.91 and 0.93 eV off (root mean square). Half of the valence offsets were within 0.38 eV, but 19 missed by over 1 eV, and the worst by 3.9 eV. Sorted afterwards, those with a face that is said to be made neutral by a partly filled plane, or with a warning of a field, did no better than predicting no change, and those with a gap of over 6 eV were about 1.2 eV off. The work and the dipole are unchecked. About a fifth of the library was added after this comparison: most of its magnets, ordered alloys and semimetals, every crystal of over 24 atoms, and those with Pr, Nd or a noble gas.", "properties": {"valence offset": {"bar": "missed, with a mean error in a change of 0.92 eV, against a bar of 0.35 and 1.76 for predicting no change", "least_change_taken_as_resolved": "0.95 eV"}, "conduction offset": {"bar": "missed, with a mean error in a change of 0.70 eV, against a bar of 0.35 and 1.42 for predicting no change", "least_change_taken_as_resolved": "0.95 eV"}}}, "warnings": ["Only those faces of In₄Te₃ that have small cells were tried, so it may have one of lower energy.", "Nothing tests how far the two crystals would react in time, or whether this interface could be grown. Other faces, endings or oxygen contents can give very different values."], "caution": "Some of these results are doubtful; see the notes after them.", "substrate": {"formula": "KN3", "space_group": "I4/mcm", "lattice_lengths_A": [6.058, 6.058, 6.907], "face": "(001)", "cells_in_the_ending": 1, "outer_planes_before_relaxing": "N₃, K₂ at 1.7 Å (the cut goes through a plane of N₆, and leaves it partly filled, with N₃)", "on_the_relaxed_bare_face": "each element's outermost atom lies at a depth of 0.0 Å for N and 1.4 Å for K", "hse06_gap_eV": 5.52, "r2scan_rvv10_gap_without_spin_orbit_coupling_eV": 4.62, "spin_orbit_coupling_included": false, "bare_ionisation_energy_eV": 6.9, "bare_electron_affinity_eV": 1.38}, "film": {"formula": "In4Te3", "space_group": "Pnnm", "lattice_lengths_A": [12.834, 15.778, 4.45], "face": "(010)", "cells_in_the_ending": 1, "outer_planes_before_relaxing": "InTe, In at 1.8 Å, Te at 2.7 Å", "on_the_relaxed_bare_face": "each element's outermost atom lies at a depth of 0.0 Å for Te and 0.3 Å for In", "note": "The lattice lengths are the unstrained crystal's, and the bare levels the strained film's.", "hse06_gap_eV": 0.47, "r2scan_rvv10_gap_without_spin_orbit_coupling_eV": 0.36, "spin_orbit_coupling_included": true, "bare_ionisation_energy_eV": 4.54, "bare_electron_affinity_eV": 4.07}, "fit": "2 cells of In₄Te₃(010) on 3 of KN₃(001), with [001] along [1-10], in 110.1 Å² and 228 atoms; the film is strained by +0.1% and −3.7% in the plane and +2.6% along its normal", "values": {"valence_offset_eV": 2.36, "conduction_offset_eV": -2.7, "work_of_separation_J_per_m2": 0.13, "shortest_distance_across_A": 2.89, "interface_dipole_eV": -0.01, "alignment": "straddling (type I), with the lower conduction edge in In₄Te₃ and the higher valence edge in In₄Te₃"}, "standard_errors": {}, "definitions": {"valence_offset_eV": "The film's valence edge less the substrate's.", "conduction_offset_eV": "The film's conduction edge less the substrate's.", "work_of_separation_J_per_m2": "The energy to part the interface into two relaxed slabs, with the film still strained.", "shortest_distance_across_A": "The shortest distance between an atom of the substrate and one of the film.", "interface_dipole_eV": "How far joining raises the film's levels against the substrate's, from where a common vacuum level puts them."}, "search": ["the learned potential PET-MAD, with D3's dispersion, relaxed 32 placings, and has a work of separation of 0.17 J/m² for this one", "KN₃ ends, before relaxing and in one cell of its face, in N₃, K₂ at 1.7 Å (the cut goes through a plane of N₆, and leaves it partly filled, with N₃)", "In₄Te₃ ends, before relaxing and in one cell of its face, in InTe, In at 1.8 Å, Te at 2.7 Å"], "other_endings": [], "bonding": "shortest distance across 2.89 Å (In–N, the film's atom first); contacts within 1.17 times their covalent radii and 0.7 Å of both atoms' shortest: Te–K 1.8 per nm² at 3.85–3.87 Å", "structure": {"cell_A": [[6.058, 6.058, 0.0], [-12.117, 6.058, 0.0], [0.0, 0.0, 64.0]], "symbols": "N N N K K N N N N N N K K N N N N N N K K N N N N N N K K N N N N N N K K N N N N N N K K N N N N N N K K N N N N N N K K N N N N N N K K N N N N N N K K N N N N N N K K N N N N N N K K N N N N N N K K N N N N N N K K N N N N N N K K N N N N N N K K N N N N N N K K N N N N N N K K N N N Te In In Te In In Te Te In In Te Te In In In In Te Te In In Te Te In In Te Te In In In In Te Te In In Te Te In In Te In In Te Te In In Te In In Te Te In In Te Te In In In In Te Te In In Te Te In In Te Te In In In In Te Te In In Te Te In In Te In In Te", "substrate_atoms": 144, "positions_from_the_learned_potential_A": [[-6.05, 9.09, 7.38], [-6.89, 3.86, 7.37], [-5.22, 8.26, 7.39], [-3.02, 9.09, 8.8], [-6.06, 6.06, 8.8], [-9.08, 6.06, 10.6], [-6.06, 9.09, 10.51], [-3.86, 6.89, 10.6], [-8.26, 5.23, 10.59], [-0.83, 8.25, 10.51], [-5.23, 9.92, 10.51], [-6.06, 6.06, 12.32], [-3.03, 9.09, 12.32], [-6.06, 9.09, 14.06], [-3.03, 6.06, 14.06], [-6.89, 3.86, 14.06], [-5.22, 8.25, 14.06], [-9.92, 5.22, 14.06], [-2.19, 6.89, 14.06], [-3.03, 9.09, 15.79], [-6.06, 6.06, 15.79], [-3.03, 6.06, 17.51], [-6.06, 9.09, 17.51], [-3.86, 6.89, 17.51], [-8.25, 5.22, 17.51], [-0.84, 8.25, 17.51], [-5.22, 9.92, 17.51], [-6.06, 6.06, 19.24], [-3.03, 9.09, 19.24], [-6.06, 9.09, 20.97], [-3.03, 6.06, 20.97], [-6.89, 3.86, 20.97], [-5.22, 8.25, 20.97], [-9.92, 5.22, 20.97], [-2.19, 6.89, 20.97], [-3.01, 9.07, 22.71], [-6.03, 6.04, 22.7], [-3.04, 6.05, 24.57], [-6.04, 9.09, 24.38], [-3.87, 6.88, 24.52], [-8.22, 5.25, 24.5], [-0.84, 8.26, 24.52], [-5.21, 9.93, 24.4], [-6.03, 6.07, 26.24], [-3.08, 9.22, 26.22], [-3.16, 6.1, 27.65], [-9.94, 5.43, 27.7], [-2.45, 7.04, 27.59], [0.01, 3.03, 7.38], [-6.89, 9.92, 7.37], [0.84, 2.2, 7.39], [-9.08, 9.09, 8.8], [-0.0, 0.0, 8.8], [3.03, 6.06, 10.6], [-0.0, 3.03, 10.51], [-9.92, 6.89, 10.6], [3.86, 5.23, 10.59], [-6.89, 8.25, 10.51], [0.83, 3.86, 10.51], [0.0, 0.0, 12.32], [3.03, 3.03, 12.32], [0.0, 3.03, 14.06], [-9.09, 6.06, 14.06], [-6.89, 9.92, 14.06], [0.84, 2.19, 14.06], [2.19, 5.22, 14.06], [-8.25, 6.89, 14.06], [3.03, 3.03, 15.79], [0.0, 0.0, 15.79], [-9.09, 6.06, 17.51], [0.0, 3.03, 17.51], [-9.92, 6.89, 17.51], [3.86, 5.22, 17.51], [-6.89, 8.25, 17.51], [0.84, 3.86, 17.51], [0.0, 0.0, 19.24], [3.03, 3.03, 19.24], [0.0, 3.03, 20.97], [-9.09, 6.06, 20.97], [-6.89, 9.92, 20.97], [0.84, 2.19, 20.97], [2.19, 5.22, 20.97], [-8.25, 6.89, 20.97], [3.02, 3.04, 22.63], [-0.01, 0.02, 22.66], [-9.06, 6.07, 24.45], [-0.03, 3.04, 24.52], [-9.9, 6.89, 24.41], [3.83, 5.22, 24.37], [-6.86, 8.25, 24.37], [0.8, 3.87, 24.45], [-6.0, 12.07, 26.08], [-9.02, 9.05, 25.99], [-9.08, 6.24, 27.69], [1.92, 4.75, 27.82], [-8.23, 7.05, 27.67], [-6.05, 3.03, 7.38], [-0.83, 3.86, 7.37], [0.84, 8.26, 7.39], [-3.02, 3.03, 8.8], [-0.0, 6.06, 8.8], [-3.03, 6.06, 10.6], [-0.0, 9.09, 10.51], [2.2, 6.89, 10.6], [-2.2, 5.23, 10.59], [-0.83, 2.2, 10.51], [-5.23, 3.86, 10.51], [0.0, 6.06, 12.32], [-3.03, 3.03, 12.32], [-6.06, 3.03, 14.06], [3.03, 6.06, 14.06], [-0.84, 3.86, 14.06], [0.84, 8.25, 14.06], [-3.86, 5.22, 14.06], [3.86, 6.89, 14.06], [-3.03, 3.03, 15.79], [0.0, 6.06, 15.79], [3.03, 6.06, 17.51], [-6.06, 3.03, 17.51], [2.19, 6.89, 17.51], [-2.19, 5.22, 17.51], [-0.84, 2.19, 17.51], [-5.22, 3.86, 17.51], [0.0, 6.06, 19.24], [-3.03, 3.03, 19.24], [-6.06, 3.03, 20.97], [3.03, 6.06, 20.97], [-0.84, 3.86, 20.97], [0.84, 8.25, 20.97], [-3.86, 5.22, 20.97], [3.86, 6.89, 20.97], [-3.03, 3.04, 22.77], [-0.02, 6.07, 22.75], [3.0, 6.04, 24.49], [-0.0, 9.08, 24.5], [2.16, 6.86, 24.61], [-2.22, 5.21, 24.62], [-0.85, 2.2, 24.6], [-5.22, 3.84, 24.5], [-0.14, 6.09, 26.37], [-3.06, 2.89, 26.42], [2.87, 5.44, 27.64], [-3.86, 5.16, 27.7], [3.81, 6.12, 27.49], [-9.86, 5.02, 56.63], [-1.6, 8.88, 56.24], [-5.36, 9.61, 54.8], [-3.38, 7.63, 53.83], [-6.34, 10.58, 52.39], [-1.87, 9.16, 51.81], [-3.79, 1.99, 52.04], [-9.88, 5.03, 50.99], [4.09, 6.23, 50.89], [-3.14, 4.37, 50.51], [-0.28, 1.52, 48.96], [-3.38, 7.61, 48.6], [-5.62, 9.83, 48.54], [-2.23, 3.48, 48.03], [-1.81, 9.07, 46.75], [4.6, 5.76, 46.24], [-3.7, 1.91, 46.18], [-9.81, 4.98, 45.82], [-0.73, 8.02, 44.4], [-5.16, 9.42, 43.9], [-0.24, 1.46, 43.75], [-3.27, 7.52, 42.93], [-2.13, 3.36, 42.78], [-6.79, 11.03, 42.27], [-3.76, 1.95, 40.86], [-9.76, 4.95, 40.51], [-1.46, 8.79, 40.44], [4.25, 6.04, 39.93], [-5.26, 9.54, 38.65], [-2.59, 3.77, 38.12], [-0.35, 1.56, 38.08], [-3.32, 7.58, 37.73], [-6.21, 10.45, 36.19], [-1.97, 9.26, 35.8], [-3.8, 1.97, 35.69], [-9.86, 5.03, 34.69], [4.22, 6.13, 34.77], [-3.32, 4.51, 34.32], [-0.32, 1.61, 32.86], [-2.32, 3.52, 31.92], [4.61, 5.93, 30.31], [-3.79, 1.97, 30.09], [-6.83, 8.05, 56.63], [-4.63, 5.85, 56.24], [-8.39, 6.58, 54.8], [-6.41, 4.6, 53.83], [-9.37, 7.55, 52.39], [-4.9, 6.13, 51.81], [-0.76, 5.02, 52.04], [-6.85, 8.06, 50.99], [1.06, 3.2, 50.89], [-0.11, 7.4, 50.51], [2.75, 4.55, 48.96], [-6.41, 4.58, 48.6], [-8.65, 6.8, 48.54], [0.8, 6.51, 48.03], [-4.84, 6.04, 46.75], [1.57, 2.73, 46.24], [-0.67, 4.94, 46.18], [-6.78, 8.01, 45.82], [-3.76, 4.99, 44.4], [-8.18, 6.39, 43.9], [2.79, 4.48, 43.75], [-6.3, 4.49, 42.93], [0.9, 6.39, 42.78], [-9.82, 8.0, 42.27], [-0.73, 4.98, 40.86], [-6.73, 7.98, 40.51], [-4.49, 5.76, 40.44], [1.22, 3.01, 39.93], [-8.29, 6.51, 38.65], [0.44, 6.8, 38.12], [2.68, 4.59, 38.08], [-6.35, 4.55, 37.73], [-9.22, 7.42, 36.19], [-5.0, 6.23, 35.8], [-0.78, 5.02, 35.69], [-6.82, 8.05, 34.68], [1.19, 3.12, 34.82], [-0.28, 7.55, 34.31], [2.69, 4.59, 32.8], [0.71, 6.55, 31.9], [1.49, 3.06, 29.92], [-0.86, 5.06, 30.1]], "relaxed_positions_A": [[-6.05, 9.09, 7.38], [-6.89, 3.86, 7.37], [-5.22, 8.26, 7.39], [-3.02, 9.09, 8.8], [-6.06, 6.06, 8.8], [-9.08, 6.06, 10.6], [-6.06, 9.09, 10.51], [-3.86, 6.89, 10.6], [-8.26, 5.23, 10.59], [-0.83, 8.25, 10.51], [-5.23, 9.92, 10.51], [-6.06, 6.06, 12.32], [-3.03, 9.09, 12.32], [-6.06, 9.09, 14.06], [-3.03, 6.06, 14.06], [-6.89, 3.86, 14.06], [-5.22, 8.25, 14.06], [-9.92, 5.22, 14.06], [-2.19, 6.89, 14.06], [-3.03, 9.09, 15.79], [-6.06, 6.06, 15.79], [-3.03, 6.06, 17.51], [-6.06, 9.09, 17.51], [-3.86, 6.89, 17.51], [-8.25, 5.22, 17.51], [-0.84, 8.25, 17.51], [-5.22, 9.92, 17.51], [-6.06, 6.06, 19.24], [-3.03, 9.09, 19.24], [-6.06, 9.09, 20.97], [-3.03, 6.06, 20.97], [-6.89, 3.86, 20.97], [-5.22, 8.25, 20.97], [-9.92, 5.22, 20.97], [-2.19, 6.89, 20.97], [-3.01, 9.08, 22.71], [-6.04, 6.04, 22.7], [-3.03, 6.05, 24.47], [-6.05, 9.09, 24.36], [-3.86, 6.89, 24.43], [-8.22, 5.26, 24.42], [-0.84, 8.26, 24.47], [-5.22, 9.93, 24.38], [-5.99, 6.06, 26.21], [-3.06, 9.24, 26.19], [-3.14, 6.11, 27.56], [-9.89, 5.42, 27.59], [-2.45, 7.06, 27.52], [0.01, 3.03, 7.38], [-6.89, 9.92, 7.37], [0.84, 2.2, 7.39], [-9.08, 9.09, 8.8], [-0.0, 0.0, 8.8], [3.03, 6.06, 10.6], [-0.0, 3.03, 10.51], [-9.92, 6.89, 10.6], [3.86, 5.23, 10.59], [-6.89, 8.25, 10.51], [0.83, 3.86, 10.51], [0.0, 0.0, 12.32], [3.03, 3.03, 12.32], [0.0, 3.03, 14.06], [-9.09, 6.06, 14.06], [-6.89, 9.92, 14.06], [0.84, 2.19, 14.06], [2.19, 5.22, 14.06], [-8.25, 6.89, 14.06], [3.03, 3.03, 15.79], [0.0, 0.0, 15.79], [-9.09, 6.06, 17.51], [0.0, 3.03, 17.51], [-9.92, 6.89, 17.51], [3.86, 5.22, 17.51], [-6.89, 8.25, 17.51], [0.84, 3.86, 17.51], [0.0, 0.0, 19.24], [3.03, 3.03, 19.24], [0.0, 3.03, 20.97], [-9.09, 6.06, 20.97], [-6.89, 9.92, 20.97], [0.84, 2.19, 20.97], [2.19, 5.22, 20.97], [-8.25, 6.89, 20.97], [3.02, 3.03, 22.66], [-0.01, 0.02, 22.69], [-9.06, 6.08, 24.41], [-0.01, 3.03, 24.48], [-9.9, 6.9, 24.39], [3.83, 5.22, 24.35], [-6.87, 8.26, 24.35], [0.82, 3.86, 24.44], [-6.01, 12.09, 26.13], [-9.04, 9.07, 26.09], [-9.02, 6.21, 27.59], [1.96, 4.89, 27.79], [-8.14, 6.99, 27.58], [-6.05, 3.03, 7.38], [-0.83, 3.86, 7.37], [0.84, 8.26, 7.39], [-3.02, 3.03, 8.8], [-0.0, 6.06, 8.8], [-3.03, 6.06, 10.6], [-0.0, 9.09, 10.51], [2.2, 6.89, 10.6], [-2.2, 5.23, 10.59], [-0.83, 2.2, 10.51], [-5.23, 3.86, 10.51], [0.0, 6.06, 12.32], [-3.03, 3.03, 12.32], [-6.06, 3.03, 14.06], [3.03, 6.06, 14.06], [-0.84, 3.86, 14.06], [0.84, 8.25, 14.06], [-3.86, 5.22, 14.06], [3.86, 6.89, 14.06], [-3.03, 3.03, 15.79], [0.0, 6.06, 15.79], [3.03, 6.06, 17.51], [-6.06, 3.03, 17.51], [2.19, 6.89, 17.51], [-2.19, 5.22, 17.51], [-0.84, 2.19, 17.51], [-5.22, 3.86, 17.51], [0.0, 6.06, 19.24], [-3.03, 3.03, 19.24], [-6.06, 3.03, 20.97], [3.03, 6.06, 20.97], [-0.84, 3.86, 20.97], [0.84, 8.25, 20.97], [-3.86, 5.22, 20.97], [3.86, 6.89, 20.97], [-3.03, 3.03, 22.77], [-0.02, 6.06, 22.75], [2.99, 6.04, 24.43], [0.0, 9.08, 24.46], [2.16, 6.86, 24.53], [-2.2, 5.21, 24.52], [-0.84, 2.2, 24.53], [-5.21, 3.84, 24.47], [-0.15, 6.08, 26.38], [-3.04, 2.87, 26.41], [2.87, 5.61, 27.57], [-3.83, 5.15, 27.6], [3.77, 6.33, 27.39], [-9.92, 5.04, 56.6], [-1.66, 8.9, 56.21], [-5.42, 9.63, 54.77], [-3.44, 7.66, 53.8], [-6.4, 10.61, 52.36], [-1.93, 9.18, 51.78], [-3.85, 2.02, 52.0], [-9.94, 5.05, 50.96], [4.03, 6.26, 50.86], [-3.2, 4.39, 50.48], [-0.34, 1.54, 48.93], [-3.44, 7.64, 48.57], [-5.68, 9.86, 48.51], [-2.29, 3.5, 48.0], [-1.87, 9.09, 46.72], [4.54, 5.78, 46.21], [-3.76, 1.94, 46.15], [-9.87, 5.0, 45.79], [-0.79, 8.04, 44.37], [-5.21, 9.44, 43.86], [-0.3, 1.48, 43.72], [-3.33, 7.54, 42.89], [-2.19, 3.38, 42.75], [-6.85, 11.06, 42.24], [-3.82, 1.97, 40.83], [-9.82, 4.97, 40.48], [-1.52, 8.81, 40.41], [4.19, 6.07, 39.9], [-5.32, 9.57, 38.62], [-2.65, 3.79, 38.09], [-0.41, 1.58, 38.05], [-3.38, 7.6, 37.7], [-6.19, 10.41, 36.09], [-1.99, 9.24, 35.78], [-3.79, 1.92, 35.61], [-9.84, 4.97, 34.58], [4.22, 6.09, 34.67], [-3.34, 4.5, 34.3], [-0.32, 1.58, 32.71], [-2.35, 3.53, 31.9], [4.43, 5.97, 30.33], [-3.88, 2.02, 30.07], [-6.89, 8.07, 56.6], [-4.69, 5.87, 56.21], [-8.45, 6.6, 54.77], [-6.47, 4.63, 53.8], [-9.43, 7.58, 52.36], [-4.96, 6.15, 51.78], [-0.82, 5.05, 52.0], [-6.91, 8.08, 50.96], [1.0, 3.23, 50.86], [-0.17, 7.42, 50.48], [2.69, 4.57, 48.93], [-6.47, 4.61, 48.57], [-8.71, 6.83, 48.51], [0.74, 6.53, 48.0], [-4.9, 6.06, 46.72], [1.51, 2.75, 46.21], [-0.73, 4.96, 46.15], [-6.84, 8.03, 45.79], [-3.82, 5.01, 44.37], [-8.24, 6.41, 43.86], [2.73, 4.51, 43.72], [-6.36, 4.51, 42.89], [0.84, 6.41, 42.75], [-9.88, 8.03, 42.24], [-0.79, 5.0, 40.83], [-6.79, 8.0, 40.48], [-4.55, 5.78, 40.41], [1.16, 3.04, 39.9], [-8.35, 6.54, 38.62], [0.38, 6.82, 38.09], [2.62, 4.61, 38.05], [-6.41, 4.57, 37.7], [-9.2, 7.37, 36.09], [-5.02, 6.21, 35.79], [-0.77, 4.97, 35.64], [-6.8, 8.0, 34.58], [1.17, 3.07, 34.74], [-0.31, 7.53, 34.28], [2.67, 4.54, 32.69], [0.67, 6.53, 31.87], [1.46, 3.1, 30.01], [-0.88, 5.04, 30.03]], "largest_force_eV_per_A": 0.074}, "notes_on_the_results": {"warnings": ["KN₃'s bare levels, and so the dipole, are those of its partly filled plane, and may be far from a real surface's. So may the line-up, where the crystals hardly bond."]}, "run_times": ["structure search with the learned potential PET-MAD and D3 (228 atoms): 573 s on 16 vCPUs (AMD EPYC).", "r²SCAN+rVV10 potentials and edges of a bulk crystal in our DFT code, 2 runs (8 to 28 atoms): 4 to 22 s each on 16 vCPUs (AMD EPYC, Intel Xeon).", "HSE06 band edges of a bulk crystal in our DFT code (8 atoms): 11 s on 16 vCPUs (AMD EPYC).", "HSE06 band edges of a bulk crystal in our DFT code (28 atoms): 15 s on 60 vCPUs (AMD EPYC).", "r²SCAN+rVV10 relaxation of a slab in our DFT code, 3 runs (84 to 228 atoms): 81 to 786 s each on 16 vCPUs (AMD EPYC, Intel Xeon).", "r²SCAN+rVV10 single point of a slab in our DFT code (228 atoms): 220 s on 60 vCPUs (Intel Xeon).", "r²SCAN+rVV10 single point of a slab in our DFT code, 2 runs (84 to 144 atoms): 129 to 163 s each on 16 vCPUs (AMD EPYC, Intel Xeon)."]}